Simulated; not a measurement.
{"formula": "Y3Ge5", "space_group": "P-62c", "property": "plasma frequency and Fermi velocity", "method": {"name": "r²SCAN", "program": "The DFT code and BoltzTraP2 26.3.1", "known_error": "In our tests on 28 metals, its plasma frequencies missed the measured ones by 13% in the median and were mostly too high, most of all in the magnets Fe and FeSn, at 1.7 and 2.6 times the measured."}, "notes": ["BoltzTraP2 interpolated the bands from 144 irreducible k-points. The sums over the Fermi surface are at 300 K, without spin–orbit coupling. The plasma frequency is Drude's, unscreened. All electrons are taken to have one mean free path λ, which isn't calculated. Correlations that make electrons heavier are left out."], "structure": {"cell": {"a": 6.891, "c": 8.359}, "sites": [["Y", "6g", 0.3322, 0, 0], ["Ge", "2b", 0, 0, 0.25], ["Ge", "2c", "1/3", "2/3", 0.25], ["Ge", "6h", 0.3992, 0.3306, 0.25]], "relaxed_in": "r²SCAN", "starting_structure": "a guess, made by putting other elements into another crystal's structure, and relaxing or resizing it with learned potentials"}, "values": {"plasma_frequency_eV": 3.31, "rms_fermi_velocity_1e5_m_per_s": 6.63, "resistivity_times_mean_free_path_1e-16_ohm_m2": 30.7, "lowest_plasma_frequency_eV": 2.81, "highest_plasma_frequency_eV": 3.53, "resistivity_times_mean_free_path_along_best_axis_1e-16_ohm_m2": 27.6, "resistivity_times_mean_free_path_along_worst_axis_1e-16_ohm_m2": 39.4}, "ground_state": {"method": "r²SCAN", "program": "dft", "energy_above_hull_meV_per_atom": 0, "magnetic_order": "none"}, "notes_on_the_results": {"notes": ["The plasma frequency is 3.53 eV in the ab plane and 2.81 along c, with a root mean square of 3.31. On their own k-mesh, these sums have 0.20 states per eV and atom at the Fermi level.", "The resistivity times λ is 27.6 × 10⁻¹⁶ Ω m² in the ab plane and 39.4 along c, with a harmonic mean of 30.7."]}, "run_times": {"this_property": ["r²SCAN single point with band energies, 5 runs (16 atoms, 180 k-points): from 17 s (bands at 32 k-points) to 66 s (bands at 320 k-points) on 16 vCPUs (AMD EPYC), summing to 3.6 min.", "BoltzTraP2, band interpolation and Boltzmann transport, 3 runs (16 atoms, 7 bands): from 6 s (32 irreducible k-points) to 6 s (144 irreducible k-points) on 4 vCPUs (AMD EPYC), summing to 18 s.", "Together these used 58 vCPU-minutes."]}}